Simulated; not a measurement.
{"formula": "Sr2Mn2O4Te", "space_group": "Pnma", "property": "band gap", "method": {"name": "HSE06, without phonons or spin–orbit coupling, but for the values that name the coupling", "program": "dft", "known_error": "In our tests on 44 magnetic insulators of 3d metals, HSE06 missed the measured gap, mostly an edge of absorption, by 0.7 eV on average, and was usually too wide."}, "notes": ["Excitations within a partly filled d shell can absorb light far below this gap.", "That is with the moments along c, and is only an estimate, since a magnet's band edges may be other states in the two methods.", "Coordinates of k are in the reciprocal axes of the conventional cell.", "The remaining notes are on the crystal's structure and ground state.", "r²SCAN can choose the wrong magnetic order, or give one to a crystal that really has none."], "values": {"band_gap_eV": 2.53, "gap_type": "direct", "valence_top_at": "zone-boundary point k = (0, 0, 0.5)", "conduction_bottom_at": "zone-boundary point k = (0, 0, 0.5)", "least_direct_gap_eV": 2.53, "band_gap_with_spin_orbit_eV": 2.51}, "structure": {"cell": {"a": 9.604, "b": 10.443, "c": 6.35}, "sites": [["Sr", "8d", 0.1271, 0.0431, 0.2373], ["Mn", "4c", 0.1256, 0.25, 0.7363], ["Mn", "4c", 0.3795, 0.25, 0.5427], ["O", "8d", 0.0249, 0.1296, 0.9008], ["O", "8d", 0.2327, 0.1279, 0.5795], ["Te", "4c", 0.3804, 0.25, 0.0832]], "relaxed_in": "r²SCAN", "starting_structure": "a guess, made by putting other elements into another crystal's structure, and relaxing or resizing it with learned potentials"}, "ground_state": {"method": "r²SCAN", "program": "dft", "energy_above_hull_meV_per_atom": 0, "band_gap_eV": 1.25, "band_gap_with_spin_orbit_eV": 1.24, "magnetic_order": "antiferromagnetic"}, "notes_on_the_results": {"notes": ["The valence bands are as high at the zone-boundary point k = (0, 0.5, 0.5), to within 0.01 eV.", "The gap with spin–orbit coupling is HSE06's, less the 0.02 eV that the coupling takes from the gap in r²SCAN on this structure."]}, "run_times": {"this_property": ["HSE06 single point with band energies (36 atoms, 18 k-points, bands at 7 k-points, spin-polarised): 2.0 min on 32 vCPUs (AMD EPYC)."]}}